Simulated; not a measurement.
{"property": "local vibrational modes of a defect", "host": "rhombohedral LaAlO₃", "formula": "LaAlO3", "defect": "an interstitial H paired with an interstitial H", "symbol": "H_i–H_i", "charge": "0", "space_group_of_the_host": "R-3c", "series": ["Local modes of an interstitial H paired with another defect, in rhombohedral LaAlO₃", "Local modes of H_i–H_i in rhombohedral LaAlO₃, by charge", "Local modes of H_i–H_i(0) across hosts"], "method": "Every value is calculated by DFT, and not measured, in the plane-wave PAW program VASP 6.6.1, and is in the meta-GGA r²SCAN unless it's under another method's name. The cell has 80 sites, on the lattice of r²SCAN in our DFT code, with one mean-value k-point, a cutoff of 500 eV and the PAW files Al, H_GW, La_GW and O_GW_new. Each run began with a rough one in PBEsol. The form and spin that it starts from were the lowest at this charge in HSE06, in a search of many sites, shapes and spins in our DFT code, on an earlier build, in which this charge is stable for some Fermi levels. That leaves out states whose carrier spreads into the host's bands. Such a search misses a lower form in about 4% of cases. r²SCAN relaxed that start, and moved each light atom (H#2 and H#1) by ±0.02 Å along three axes. The other force constants began as the perfect supercell's in r²SCAN, with guessed springs for new bonds. Those that a local mode needs were then calculated, by further moves along it, until at least 95% of it lay along calculated moves. That analysis is by our own code. To compare methods, the screened hybrid HSE06 and the GGAs PBEsol and RPBE were each set to relax the defect in that cell, and to move it there along the highest of those modes, up to three (only the highest of a degenerate set), allowing for a small change in their shape. All keep that one lattice. Each method's own would change its values. A stretch's anharmonic levels solve Schrödinger's equation on r²SCAN's curve along that mode alone. That leaves out its coupling to bends, rotation and the neighbours' own motion, which matters most for H between two atoms or in a strong hydrogen bond. There is no dispersion term, spin–orbit coupling, temperature or zero-point expansion of the lattice.", "lab_check": "For modes of H, r²SCAN passed a check against 43 measured lines, mostly stretches, in Si, Ge, III–V and II–VI compounds and oxides. Taking the anharmonic fundamental where one is given, it was 3.3% off on average and 12% at worst, and its changes between defects in one host were 15% off, with the right sign in all 61 that were over 3%. Ten of those stretches have only a harmonic value, which was 5% too high on average. With the same anharmonic shifts, HSE06 was about 4% off (mostly too high), PBEsol 6% (mostly too low) and RPBE 3%. Over both H and heavier atoms, 45 isotope shifts were 4.6% off. Most of the measured lines were read in abstracts, reviews and tables, and no mode in a gap of the host's bands was among them.", "known_error": "In 95 defects in oxides, nitrides and other crystals with wide gaps, a cell of about twice this size changed local modes by 0.5% on average and 2.6% at most, but for one that relaxed otherwise. A 2×2×2 k-mesh changed those of about 120 defects by 0.2% on average and 3% at most. Harder PAW files at 950 eV changed 115 defects' modes by 0.5% on average and 7% at most. Moving every atom changed three defects' by at most 0.2%. A mode near a band's edge can count as local in one cell and not in another, and one can be missed if it's weakly localised, above all in a gap, or if it lies mostly on a displaced neighbour. Under 1,000 cm⁻¹ HSE06's values, which come from its forces, are now and then rough. ", "definitions": "A local mode here lies outside the perfect crystal's phonon bands (over 1% above their top, or in a gap and 2.5% clear of them), and has at least 30% of its kinetic energy on the light atoms and their neighbours. The defect's other atoms may have modes of their own, which are given apart, and only where they were calculated and lie over 2% above the bands. The point group is that of the atoms within about 3 Å of the defect, to 0.05 Å. Modes that it makes degenerate are given as one, at their mean, since the cell's shape and its k-points can split them, and can lower the point group too. Wavenumbers are harmonic unless they're called anharmonic, and are for each element's commonest isotope. Whether a mode shows in infrared absorption or Raman scattering isn't calculated. A light atom's force constants and own wavenumbers are with every other atom held, along its three principal axes, and aren't lines of a spectrum. Its quartiles are those of the wavenumbers among which its kinetic energy along that axis is shared once all atoms move. Inside the host's bands these are rough, since they rest mostly on the perfect crystal's force constants, and are no sharp lines. A small v is a vacancy.", "structure_in_r²SCAN": {"shape": "One H lies between the sites, with 1 H at 0.75 Å and 1 O at 1.65 Å. One H lies between the sites, with 1 H at 0.75 Å and 1 O at 1.65 Å. Those two atoms are 0.75 Å apart.", "point_group": "Ci", "atoms_Å": {"H#1": "0.000 0.000 0.000", "H#2": "-0.527 -0.317 0.437", "La#3": "-0.263 -1.918 -1.002", "La#4": "-0.264 1.600 1.440"}, "largest_force_left_eV/Å": 0.008}, "electrons_in_r²SCAN": {"net_spin_μB": 0, "least_gap_within_one_spin_at_the_k_point_eV": 4.57, "energies_of_other_net_spins_above_it_unrelaxed_eV": {"2 μB": 4.74}}, "top_of_the_host's_phonon_bands_in_r²SCAN": "767 cm⁻¹, from the force constants of a perfect cell of 160 sites. Those lack the long-range field of the longest longitudinal optical waves, which may lie higher, or in a gap. Without that field a gap among the optical bands can also close, and a mode in it then isn't listed.", "local_modes": [{"r²SCAN_wavenumber_cm⁻¹": 3955, "degeneracy": 1, "lies": "416% above the host's phonon bands", "motion": "It mainly stretches H#1–H#2.", "shares_of_its_kinetic_energy": {"H#1": 0.5, "H#2": 0.5}, "moves_for_a_longest_of_1": {"H#1": "0.70 0.42 -0.58", "H#2": "-0.70 -0.42 0.58"}, "changes_of_bonds_with_those_moves": {"H#1–H#2": 2.0, "H#2–La#3": 0.16, "H#2–La#4": 0.19, "H#1–La#4": 0.16, "H#1–La#3": 0.19}, "direction_of_H#2's_move": "55° from the c axis", "isotopes_in_r²SCAN": [{"change": "D in place of H at H#2 and H#1", "wavenumber_cm⁻¹": 2798, "shift_cm⁻¹": -1157.0, "ratio_of_H's_to_D's": 1.414}], "anharmonic_in_r²SCAN": {"fundamental_cm⁻¹": 3685, "change_from_the_harmonic_%": -6.8, "first_overtone_cm⁻¹": 7099, "fundamental_with_D_cm⁻¹": 2664, "ratio_of_H's_to_D's": 1.384, "change_in_H#2–H#1_in_Å_and_energy_in_eV": ["-0.331 4.262", "-0.166 0.610", "0.000 0.000", "0.166 0.280", "0.331 0.819", "0.497 1.387", "0.662 1.916"]}, "by_method_cm⁻¹": {"r²SCAN": 3955, "HSE06": 4027, "PBEsol": 3682, "RPBE": 3872}, "methods'_range_as_%_of_their_mean": 8.9}, {"r²SCAN_wavenumber_cm⁻¹": 1787, "degeneracy": 1, "lies": "133% above the host's phonon bands", "motion": "The H₂ molecule turns, and its turning is far from harmonic.", "shares_of_its_kinetic_energy": {"H#2": 0.51, "H#1": 0.49}, "moves_for_a_longest_of_1": {"H#1": "0.01 -0.80 -0.57", "H#2": "-0.01 0.81 0.58"}, "changes_of_bonds_with_those_moves": {"H#2–La#3": 0.99, "H#2–La#4": -0.98, "H#1–La#4": 0.98, "H#1–La#3": -0.97}, "direction_of_H#2's_move": "54° from the c axis", "isotopes_in_r²SCAN": [{"change": "D in place of H at H#2 and H#1", "wavenumber_cm⁻¹": 1264, "shift_cm⁻¹": -522.6, "ratio_of_H's_to_D's": 1.413}], "by_method_cm⁻¹": {"r²SCAN": 1787, "HSE06": 1809, "PBEsol": 1732, "RPBE": 1758}, "methods'_range_as_%_of_their_mean": 4.3}, {"r²SCAN_wavenumber_cm⁻¹": 1386, "degeneracy": 1, "lies": "81% above the host's phonon bands", "motion": "The H₂ molecule mainly rattles as a whole.", "shares_of_its_kinetic_energy": {"H#1": 0.5, "H#2": 0.49}, "moves_for_a_longest_of_1": {"H#1": "-0.06 0.86 0.50", "H#2": "-0.06 0.85 0.49"}, "changes_of_bonds_with_those_moves": {"H#2–La#3": 0.97, "H#2–La#4": -0.98, "H#1–La#4": -0.98, "H#1–La#3": 0.99}, "direction_of_H#1's_move": "60° from the c axis", "isotopes_in_r²SCAN": [{"change": "D in place of H at H#2 and H#1", "wavenumber_cm⁻¹": 987, "shift_cm⁻¹": -398.9, "ratio_of_H's_to_D's": 1.404}], "by_method_cm⁻¹": {"r²SCAN": 1386, "HSE06": 1391, "PBEsol": 1381, "RPBE": 1385}, "methods'_range_as_%_of_their_mean": 0.7}, {"r²SCAN_wavenumber_cm⁻¹": 1011, "degeneracy": 1, "lies": "32% above the host's phonon bands", "motion": "The H₂ molecule mainly rattles as a whole.", "shares_of_its_kinetic_energy": {"H#1": 0.46, "H#2": 0.46}, "moves_for_a_longest_of_1": {"H#1": "-0.70 0.32 -0.64", "H#2": "-0.70 0.32 -0.64"}, "changes_of_bonds_with_those_moves": {"H#2–La#3": -0.1, "H#1–La#4": 0.1}, "direction_of_H#2's_move": "51° from the c axis", "isotopes_in_r²SCAN": [{"change": "D in place of H at H#2 and H#1", "no_value": "It then mixes with other modes, or no longer counts as local."}]}, {"r²SCAN_wavenumber_cm⁻¹": 826, "degeneracy": 1, "lies": "8% above the host's phonon bands", "motion": "The H₂ molecule mainly rattles as a whole.", "shares_of_its_kinetic_energy": {"H#1": 0.34, "H#2": 0.34}, "moves_for_a_longest_of_1": {"H#1": "0.70 0.39 -0.60", "H#2": "0.71 0.38 -0.59"}, "changes_of_bonds_with_those_moves": {"H#2–La#3": -0.19, "H#2–La#4": -0.15, "H#1–La#4": 0.19, "H#1–La#3": 0.15}, "direction_of_H#2's_move": "54° from the c axis", "isotopes_in_r²SCAN": [{"change": "D in place of H at H#2 and H#1", "no_value": "It then mixes with other modes, or no longer counts as local."}]}], "light_atoms_in_r²SCAN": [{"atom": "H#2", "neighbours_Å": {"H#1": 0.754, "La#3": 2.168, "La#4": 2.18}, "principal_axes": [{"axis": "-0.70 -0.42 0.58", "force_constant_eV/Å²": 30.0, "own_wavenumber_cm⁻¹": 2846}, {"axis": "-0.03 0.82 0.57", "force_constant_eV/Å²": 9.44, "own_wavenumber_cm⁻¹": 1596}, {"axis": "-0.72 0.38 -0.58", "force_constant_eV/Å²": 2.59, "own_wavenumber_cm⁻¹": 836}], "harmonic_zero_point_energy_saved_by_D_meV": 84}, {"atom": "H#1", "neighbours_Å": {"H#2": 0.754, "La#4": 2.168, "La#3": 2.18}, "principal_axes": [{"axis": "-0.70 -0.42 0.58", "force_constant_eV/Å²": 30.0, "own_wavenumber_cm⁻¹": 2847}, {"axis": "-0.03 0.82 0.57", "force_constant_eV/Å²": 9.39, "own_wavenumber_cm⁻¹": 1591}, {"axis": "-0.72 0.38 -0.59", "force_constant_eV/Å²": 2.59, "own_wavenumber_cm⁻¹": 836}], "harmonic_zero_point_energy_saved_by_D_meV": 84}], "bonds_by_method_Å": {"H#1–H#2": {"r²SCAN": 0.754, "HSE06": 0.756, "PBEsol": 0.786, "RPBE": 0.763}}, "host_crystal": {"primitive_cell_Å": ["-2.6844 1.5498 4.3704", "-2.6844 -1.5498 -4.3704", "0.0000 -3.0997 4.3704"], "supercell_matrices": {"80 sites": [[0, 0, 2], [2, 0, 0], [0, 2, 0]]}}, "run_times": ["r²SCAN relaxation, force constants and local modes, in VASP, in the small cell (82 atoms): 10,298 s on 16 vCPUs (AMD EPYC).", "HSE06 relaxation and displacements, in VASP, in the small cell (82 atoms): 4,025 s on 32 vCPUs (Intel Xeon).", "PBEsol relaxation and displacements, in VASP, in the small cell (82 atoms): 1,208 s on 16 vCPUs (AMD EPYC).", "RPBE relaxation and displacements, in VASP, in the small cell (82 atoms): 1,035 s on 16 vCPUs (Intel Xeon).", "r²SCAN single point at another spin, in VASP, in the small cell (82 atoms): 534 s on 16 vCPUs (AMD EPYC)."]}